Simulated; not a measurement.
{"material": "P6₃/mmc Cr₂AlC(0001) on Pna2₁ LiB₃O₅(100)", "family": "metals on semiconductors and insulators", "design": {"substrate": "LiB3O5", "film": "Cr2AlC", "fit": 1}, "method": "One abrupt interface between two stoichiometric slabs in vacuum, at 0 K, with the film strained to the substrate. Indices are on the axes of each space group's standard setting. Each crystal was relaxed beforehand in r²SCAN+rVV10 in VASP. The learned potential PET-MAD ranked its faces and endings, and with D3 chose the arrangement, and but for magnetic metals and some other magnets set the film's thinning and inner displacements and each slab's far face, which DFT holds as they are. r²SCAN+rVV10 in our DFT code (PAW, 480 eV, dipole correction) relaxed up to 6 Å on each side of the interface, and the same atoms of each slab alone, for up to three pairs of endings. The values are those of the pair with the highest work of separation less the cost of its two cuts, which is the potential's less what the bare slabs gain in DFT. Band edges are those of the unstrained bulk crystals in HSE06, plus any spin–orbit shift from r²SCAN in VASP, lined up by the atoms' potentials in each slab's middle, and followed to the interface along any field there.", "check_against_measurements": {"summary": "The barriers were compared with published measurements on 249 pairs, whatever face was measured and with a pair's two barriers related by its measured gap, and were 0.45 eV off for electrons and 0.53 for holes (root mean square), with the largest misses on wide gaps. Their differences between two substrates under one metal beat predicting none, though for electrons only narrowly without the gaps of over 5 eV, but those between two metals on one substrate didn't: they were 0.44 eV off against 0.38, though 70% of those measured at 0.2 eV or more had the right sign. The works were compared with those of 62 pairs, mostly from liquid drops on ceramics or glass and then raised by 28% (the median by which the solid metals' calculated surface energies exceed their liquids' measured surface tensions), and were 0.76 J/m² too high on average, most of all on nitrides, SiC and diamond, and their differences were worse than predicting none (1.04 against 0.54 J/m²). The dipole is unchecked. Where two metals' barriers were calculated to differ by 0.65 eV or more, the measured difference was typically a third of that, so a ranking of metals is the calculation's, and may not hold in real contacts. The 25 electron barriers that were calculated at 0.6 eV or less, with 1.5 eV or more for holes, were 0.5 eV too low on average. About a fifth of the library was added after this comparison: most of its magnets, ordered alloys and semimetals, every crystal of over 24 atoms, and those with Pr, Nd or a noble gas. Eleven electron barriers with those metals, seven of them Cr's, were then 0.77 eV off, or 0.43 without Cr on BN, which was 2.2 eV too low. Three more were stopped unfinished.", "properties": {"electron barrier": {"bar": "missed, with an error in a change of substrate of 0.63 eV, against a bar of 0.40 and 1.31 for predicting no change", "least_change_taken_as_resolved": "0.65 eV"}, "hole barrier": {"bar": "missed, with an error in a change of substrate of 0.80 eV, against a bar of 0.40 and 1.71 for predicting no change", "least_change_taken_as_resolved": "0.8 eV"}}, "failed": {"a barrier's change between two metals on one substrate": "an error of 0.44 eV, against a bar of 0.40 and 0.38 for predicting no change", "work of separation": "an error in a change of 1.04 J/m², against a bar of 0.45 and 0.54 for predicting no change"}}, "known_limit": "Against measurements of liquid metals on crystals with a gap, this method's works of separation did worse than predicting no change. They are those of ideal, clean faces, and can be many times the measured ones, above all on diamond, SiC and nitrides.", "warnings": ["Cr₂AlC is taken to have no magnetic order, and so has no spin here, whether or not r²SCAN would give it a moment.", "Only those faces of LiB₃O₅ that have small cells were tried, so it may have one of lower energy.", "Nothing tests how far the two crystals would react in time, or whether this interface could be grown. Other faces, endings or oxygen contents can give very different values."], "caution": "Some of these results are doubtful; see the notes after them.", "substrate": {"formula": "LiB3O5", "space_group": "Pna2_1", "lattice_lengths_A": [8.302, 7.328, 5.168], "face": "(100)", "cells_in_the_ending": 1, "outer_planes_before_relaxing": "O, B at 0.4 Å, BO at 0.7 Å, LiO₂ at 1.2 Å (the cut goes through a plane of O₂, and leaves it partly filled, with O)", "on_the_relaxed_bare_face": "each element's outermost atom lies at a depth of 0.0 Å for O, 0.5 Å for B and 1.2 Å for Li", "hse06_gap_eV": 8.42, "r2scan_rvv10_gap_without_spin_orbit_coupling_eV": 7.15, "spin_orbit_coupling_included": false, "bare_ionisation_energy_eV": 8.87, "bare_electron_affinity_eV": 0.45}, "film": {"formula": "Cr2AlC", "space_group": "P6_3/mmc", "lattice_lengths_A": [2.824, 2.824, 12.603], "face": "(0001)", "cells_in_the_ending": 1, "outer_planes_before_relaxing": "Cr, C at 1.1 Å, Cr at 2.1 Å", "on_the_relaxed_bare_face": "each element's outermost atom lies at a depth of 0.0 Å for Cr, 1.0 Å for C and 4.2 Å for Al", "note": "The lattice lengths are the unstrained crystal's, and the bare levels the strained film's.", "bare_work_function_eV": 4.72}, "fit": "11 cells of Cr₂AlC(0001) on 2 of LiB₃O₅(100), with [5-4-10] along [010], in 75.7 Å² and 268 atoms; the film is strained by +3.0% and −3.2% in the plane and +0.0% along its normal", "values": {"electron_barrier_eV": 2.82, "hole_barrier_eV": 5.6, "work_of_separation_J_per_m2": 1.33, "shortest_distance_across_A": 1.97, "interface_dipole_eV": 1.45}, "standard_errors": {}, "definitions": {"electron_barrier_eV": "The substrate's conduction edge less the Fermi level.", "hole_barrier_eV": "The Fermi level less the substrate's valence edge.", "work_of_separation_J_per_m2": "The energy to part the interface into two relaxed slabs, with the film still strained.", "shortest_distance_across_A": "The shortest distance between an atom of the substrate and one of the film.", "interface_dipole_eV": "How far joining raises the film's levels against the substrate's, from where a common vacuum level puts them."}, "search": ["the learned potential PET-MAD, with D3's dispersion, relaxed 128 placings of 4 pairs of endings, and has a work of separation of 1.14 J/m² for this one", "LiB₃O₅ ends, before relaxing and in one cell of its face, in O, B at 0.4 Å, BO at 0.7 Å, LiO₂ at 1.2 Å (the cut goes through a plane of O₂, and leaves it partly filled, with O)", "Cr₂AlC ends, before relaxing and in one cell of its face, in Cr, C at 1.1 Å, Cr at 2.1 Å"], "other_endings": ["in the same DFT with LiB₃O₅ ending in LiO, B at 1.1 Å, O₂ at 1.6 Å, BO at 2.3 Å (the cut goes through a plane of LiO₂, and leaves it partly filled, with LiO), which ranks 0.56 J/m² behind: electron barrier 1.91 eV, hole barrier 6.51 eV, dipole +2.11 eV and work of separation 0.83 J/m², with a bare ionisation energy of 9.12 eV for LiB₃O₅ and Cr–O nearest across (its joined cell's furthest atom, of Li, moved 1.56 Å; less sure, for a rearranged joined cell)", "in the same DFT with LiB₃O₅ ending in LiO, B at 1.1 Å, O₂ at 1.6 Å, BO at 2.3 Å (the cut goes through a plane of LiO₂, and leaves it partly filled, with LiO) and Cr₂AlC ending in Al, Cr at 2.1 Å, which ranks 0.74 J/m² behind: electron barrier 1.54 eV, hole barrier 6.88 eV, dipole +2.31 eV and work of separation 0.59 J/m², with a bare ionisation energy of 9.12 eV for LiB₃O₅, a bare work function of 4.55 eV for Cr₂AlC and Al–O nearest across (its joined cell's furthest atom, of O, moved 0.80 Å)"], "bonding": "shortest distance across 1.97 Å (Cr–O, the film's atom first); contacts within 1.17 times their covalent radii and 0.7 Å of both atoms' shortest: Cr–O 11.9 per nm² at 1.97–2.27 Å, Cr–B 14.5 per nm² at 2.22–2.52 Å, Cr–Li 2.6 per nm² at 2.78 Å", "structure": {"cell_A": [[0.0, 7.328, 0.0], [-10.336, 0.0, 0.0], [0.0, 0.0, 46.08]], "symbols": "O B B O O O Li O B B O Li O O O B B O O B B O O O Li O B B O Li O O O B B O O B B O O O Li O B B O Li O O O B B O O B B O O O Li O B B O Li O O O B B O O B B O O O Li O B B O Li O O O B B O O B B O O O Li O B B O Li O O O B B O O B B O O O Li O B B O Li O O O B B O O B B O O O Li O B B O Li O O O B B O O B B O O O Li O B B O Li O O O B B O O B B O O O Li O B B O Li O O O B B O Al Cr C Cr Al Cr C Cr Al Cr C Cr Al Cr C Cr Al Cr C Cr Al Cr C Cr Al Cr C Cr Al Cr C Cr Al Cr C Cr Al Cr C Cr Al Cr C Cr Al Cr C Cr Al Cr C Cr Al Cr C Cr Al Cr C Cr Al Cr C Cr Al Cr C Cr Al Cr C Cr Al Cr C Cr Al Cr C Cr Al Cr C Cr Al Cr C Cr", "substrate_atoms": 180, "positions_from_the_learned_potential_A": [[-1.49, 0.76, 6.85], [-2.2, 7.09, 7.42], [-1.75, 2.06, 7.32], [-0.91, 3.02, 7.54], [-1.58, 5.86, 7.68], [-3.46, 7.28, 7.94], [-2.41, 4.11, 8.07], [-3.11, 2.29, 7.75], [-3.7, 1.24, 8.39], [-0.75, 6.06, 8.77], [-4.95, 5.12, 9.08], [-0.1, 3.16, 9.2], [-0.91, 7.16, 9.52], [-4.37, 1.46, 9.54], [-2.91, 4.6, 9.98], [-3.93, 5.5, 9.95], [-4.98, 0.37, 10.32], [-3.98, 6.66, 10.66], [-1.39, 2.99, 10.82], [-2.31, 4.08, 11.2], [-1.38, 1.84, 11.54], [-0.36, 0.92, 11.55], [-1.56, 5.17, 11.86], [-3.37, 3.64, 12.11], [-2.59, 6.84, 12.13], [-2.44, 1.47, 12.35], [-3.34, 2.45, 12.76], [-0.76, 4.88, 12.92], [-5.02, 5.86, 13.33], [-0.01, 0.49, 13.55], [-0.78, 3.69, 13.57], [-4.14, 2.15, 13.82], [-2.94, 6.41, 14.13], [-3.95, 5.49, 14.13], [-4.89, 3.25, 14.48], [-3.95, 4.33, 14.84], [-1.36, 0.67, 14.99], [-2.31, 6.91, 15.35], [-1.37, 1.83, 15.7], [-0.35, 2.75, 15.7], [-1.56, 5.82, 16.01], [-3.37, 0.03, 16.26], [-2.59, 4.15, 16.28], [-2.44, 2.2, 16.5], [-3.34, 1.21, 16.91], [-0.76, 6.12, 17.07], [-5.02, 5.13, 17.48], [-0.01, 3.17, 17.7], [-0.78, 7.3, 17.72], [-4.14, 1.51, 17.97], [-2.94, 4.58, 18.28], [-3.95, 5.5, 18.28], [-4.89, 0.42, 18.63], [-3.95, 6.66, 18.99], [-1.36, 2.99, 19.14], [-2.31, 4.08, 19.5], [-1.37, 1.83, 19.85], [-0.35, 0.92, 19.85], [-1.56, 5.17, 20.16], [-3.37, 3.64, 20.41], [-2.59, 6.84, 20.44], [-2.44, 1.47, 20.65], [-3.34, 2.45, 21.06], [-0.76, 4.88, 21.22], [-5.02, 5.86, 21.63], [-0.01, 0.49, 21.85], [-0.78, 3.69, 21.87], [-4.13, 2.14, 22.12], [-2.85, 6.27, 22.47], [-3.96, 5.46, 22.43], [-4.9, 3.21, 22.77], [-3.96, 4.3, 23.13], [-1.38, 0.63, 23.36], [-2.35, 6.89, 23.69], [-1.4, 1.77, 24.08], [-0.5, 2.8, 23.97], [-1.62, 5.85, 24.54], [-3.47, 0.06, 24.44], [-2.05, 4.2, 23.6], [-2.36, 2.05, 25.06], [-3.28, 1.04, 25.32], [-1.04, 6.11, 25.73], [-5.43, 4.68, 25.71], [-0.53, 3.18, 26.04], [-1.02, 0.04, 26.33], [-4.06, 1.03, 26.46], [-3.82, 3.56, 26.99], [-4.31, 4.73, 26.53], [-4.59, 7.07, 26.93], [-3.65, 5.96, 26.64], [-6.66, 0.76, 6.85], [-7.37, 7.09, 7.42], [-6.92, 2.06, 7.32], [-6.08, 3.02, 7.54], [-6.75, 5.86, 7.68], [-8.63, 7.28, 7.94], [-7.58, 4.11, 8.07], [-8.27, 2.29, 7.75], [-8.87, 1.24, 8.39], [-5.92, 6.06, 8.77], [-10.12, 5.12, 9.08], [-5.27, 3.16, 9.2], [-6.07, 7.16, 9.52], [-9.54, 1.46, 9.54], [-8.08, 4.6, 9.98], [-9.1, 5.5, 9.95], [-10.15, 0.37, 10.32], [-9.15, 6.66, 10.66], [-6.55, 2.99, 10.82], [-7.48, 4.08, 11.2], [-6.54, 1.84, 11.54], [-5.53, 0.92, 11.55], [-6.73, 5.17, 11.86], [-8.53, 3.64, 12.11], [-7.76, 6.84, 12.13], [-7.61, 1.47, 12.35], [-8.51, 2.45, 12.76], [-5.92, 4.88, 12.92], [-10.19, 5.86, 13.33], [-5.18, 0.49, 13.55], [-5.95, 3.69, 13.57], [-9.31, 2.15, 13.82], [-8.1, 6.41, 14.13], [-9.12, 5.49, 14.13], [-10.06, 3.25, 14.48], [-9.11, 4.33, 14.84], [-6.53, 0.67, 14.99], [-7.48, 6.91, 15.35], [-6.53, 1.83, 15.7], [-5.52, 2.75, 15.7], [-6.73, 5.82, 16.01], [-8.53, 0.03, 16.26], [-7.76, 4.15, 16.28], [-7.61, 2.2, 16.5], [-8.51, 1.21, 16.91], [-5.92, 6.12, 17.07], [-10.19, 5.13, 17.48], [-5.18, 3.17, 17.7], [-5.95, 7.3, 17.72], [-9.31, 1.51, 17.97], [-8.1, 4.58, 18.28], [-9.12, 5.5, 18.28], [-10.06, 0.42, 18.63], [-9.11, 6.66, 18.99], [-6.53, 2.99, 19.14], [-7.48, 4.08, 19.5], [-6.53, 1.83, 19.85], [-5.52, 0.92, 19.85], [-6.73, 5.17, 20.16], [-8.53, 3.64, 20.41], [-7.76, 6.84, 20.44], [-7.61, 1.47, 20.65], [-8.51, 2.45, 21.06], [-5.92, 4.88, 21.22], [-10.19, 5.86, 21.63], [-5.18, 0.49, 21.85], [-5.95, 3.69, 21.87], [-9.31, 2.17, 22.15], [-8.12, 6.38, 22.44], [-9.14, 5.48, 22.45], [-10.07, 3.24, 22.77], [-9.18, 4.34, 23.2], [-6.58, 0.64, 23.34], [-7.61, 6.97, 23.67], [-6.53, 1.8, 24.02], [-5.49, 2.65, 23.99], [-7.0, 5.88, 24.47], [-8.75, 0.26, 24.36], [-7.95, 4.17, 24.77], [-7.53, 2.19, 24.94], [-8.62, 1.34, 25.13], [-6.17, 5.83, 25.51], [-0.32, 5.1, 26.38], [-5.36, 2.68, 26.06], [-5.94, 6.86, 26.4], [-9.55, 1.7, 26.11], [-8.28, 4.56, 26.6], [-9.26, 5.45, 26.91], [-10.04, 0.53, 26.85], [-9.0, 6.85, 26.7], [-9.25, 5.52, 39.23], [-7.99, 4.42, 37.06], [-9.56, 3.98, 36.0], [-9.26, 5.55, 34.92], [-8.01, 4.47, 32.83], [-9.25, 5.52, 30.72], [-9.57, 3.95, 29.61], [-8.06, 4.42, 28.53], [-7.37, 0.19, 39.23], [-6.11, 6.41, 37.06], [-7.68, 5.98, 36.0], [-7.38, 0.22, 34.92], [-6.13, 6.47, 32.83], [-7.38, 0.19, 30.74], [-7.68, 5.95, 29.64], [-6.07, 6.48, 28.61], [-8.31, 2.85, 39.23], [-7.05, 1.75, 37.06], [-8.62, 1.32, 36.0], [-8.32, 2.89, 34.92], [-7.08, 1.8, 32.83], [-8.32, 2.9, 30.71], [-8.6, 1.31, 29.69], [-7.02, 1.76, 28.69], [-4.55, 6.85, 39.23], [-3.3, 5.75, 37.06], [-4.87, 5.32, 36.0], [-4.56, 6.88, 34.92], [-3.3, 5.81, 32.83], [-4.55, 6.91, 30.76], [-4.89, 5.35, 29.69], [-3.35, 5.84, 28.67], [-5.49, 2.19, 39.23], [-4.23, 1.08, 37.06], [-5.81, 0.65, 36.0], [-5.5, 2.22, 34.92], [-4.24, 1.14, 32.83], [-5.52, 2.25, 30.77], [-5.79, 0.68, 29.71], [-4.23, 1.12, 28.64], [-6.43, 4.85, 39.23], [-5.17, 3.75, 37.06], [-6.74, 3.32, 36.0], [-6.44, 4.89, 34.92], [-5.2, 3.82, 32.83], [-6.46, 4.89, 30.7], [-6.74, 3.34, 29.61], [-5.05, 3.72, 28.68], [-1.73, 6.18, 39.23], [-0.48, 5.08, 37.06], [-2.05, 4.65, 36.0], [-1.74, 6.22, 34.92], [-0.49, 5.12, 32.82], [-1.74, 6.23, 30.73], [-2.07, 4.67, 29.66], [-0.47, 5.05, 28.58], [-2.67, 1.52, 39.23], [-1.42, 0.42, 37.06], [-2.99, 7.32, 36.0], [-2.68, 1.55, 34.92], [-1.43, 0.47, 32.82], [-2.62, 1.57, 30.71], [-2.97, 0.02, 29.67], [-1.32, 0.36, 28.55], [-3.61, 4.19, 39.23], [-2.36, 3.08, 37.06], [-3.93, 2.65, 36.0], [-3.62, 4.22, 34.92], [-2.36, 3.14, 32.82], [-3.61, 4.27, 30.78], [-3.92, 2.66, 29.79], [-2.5, 3.18, 28.6], [-10.19, 0.86, 39.23], [-8.93, 7.08, 37.06], [-0.17, 6.65, 36.0], [-10.2, 0.89, 34.92], [-8.96, 7.12, 32.82], [-10.22, 0.92, 30.71], [-0.17, 6.62, 29.69], [-8.97, 7.06, 28.67], [-0.79, 3.52, 39.23], [-9.87, 2.42, 37.06], [-1.11, 1.99, 36.0], [-0.8, 3.55, 34.92], [-9.89, 2.47, 32.82], [-0.8, 3.53, 30.67], [-1.12, 2.01, 29.51], [-9.82, 2.31, 28.55]], "relaxed_positions_A": [[-1.49, 0.76, 6.85], [-2.2, 7.09, 7.42], [-1.75, 2.06, 7.32], [-0.91, 3.02, 7.54], [-1.58, 5.86, 7.68], [-3.46, 7.28, 7.94], [-2.41, 4.11, 8.07], [-3.11, 2.29, 7.75], [-3.7, 1.24, 8.39], [-0.75, 6.06, 8.77], [-4.95, 5.12, 9.08], [-0.1, 3.16, 9.2], [-0.91, 7.16, 9.52], [-4.37, 1.46, 9.54], [-2.91, 4.6, 9.98], [-3.93, 5.5, 9.95], [-4.98, 0.37, 10.32], [-3.98, 6.66, 10.66], [-1.39, 2.99, 10.82], [-2.31, 4.08, 11.2], [-1.38, 1.84, 11.54], [-0.36, 0.92, 11.55], [-1.56, 5.17, 11.86], [-3.37, 3.64, 12.11], [-2.59, 6.84, 12.13], [-2.44, 1.47, 12.35], [-3.34, 2.45, 12.76], [-0.76, 4.88, 12.92], [-5.02, 5.86, 13.33], [-0.01, 0.49, 13.55], [-0.78, 3.69, 13.57], [-4.14, 2.15, 13.82], [-2.94, 6.41, 14.13], [-3.95, 5.49, 14.13], [-4.89, 3.25, 14.48], [-3.95, 4.33, 14.84], [-1.36, 0.67, 14.99], [-2.31, 6.91, 15.35], [-1.37, 1.83, 15.7], [-0.35, 2.75, 15.7], [-1.56, 5.82, 16.01], [-3.37, 0.03, 16.26], [-2.59, 4.15, 16.28], [-2.44, 2.2, 16.5], [-3.34, 1.21, 16.91], [-0.76, 6.12, 17.07], [-5.02, 5.13, 17.48], [-0.01, 3.17, 17.7], [-0.78, 7.3, 17.72], [-4.14, 1.51, 17.97], [-2.94, 4.58, 18.28], [-3.95, 5.5, 18.28], [-4.89, 0.42, 18.63], [-3.95, 6.66, 18.99], [-1.36, 2.99, 19.14], [-2.31, 4.08, 19.5], [-1.37, 1.83, 19.85], [-0.35, 0.92, 19.85], [-1.56, 5.17, 20.16], [-3.37, 3.64, 20.41], [-2.59, 6.84, 20.44], [-2.44, 1.47, 20.65], [-3.34, 2.45, 21.06], [-0.76, 4.88, 21.22], [-5.02, 5.86, 21.63], [-0.01, 0.49, 21.85], [-0.78, 3.69, 21.87], [-4.14, 2.14, 22.1], [-2.85, 6.3, 22.44], [-3.95, 5.46, 22.43], [-4.9, 3.22, 22.77], [-3.95, 4.3, 23.13], [-1.35, 0.63, 23.35], [-2.33, 6.89, 23.69], [-1.38, 1.77, 24.07], [-0.48, 2.8, 23.97], [-1.63, 5.85, 24.53], [-3.46, 0.08, 24.41], [-2.24, 4.09, 24.02], [-2.37, 2.09, 25.01], [-3.28, 1.07, 25.31], [-1.06, 6.13, 25.74], [-5.45, 4.68, 25.71], [-0.45, 3.21, 26.09], [-1.04, 0.07, 26.31], [-4.05, 1.04, 26.45], [-3.79, 3.54, 26.93], [-4.36, 4.74, 26.6], [-4.58, 7.07, 26.9], [-3.65, 5.96, 26.62], [-6.66, 0.76, 6.85], [-7.37, 7.09, 7.42], [-6.92, 2.06, 7.32], [-6.08, 3.02, 7.54], [-6.75, 5.86, 7.68], [-8.63, 7.28, 7.94], [-7.58, 4.11, 8.07], [-8.27, 2.29, 7.75], [-8.87, 1.24, 8.39], [-5.92, 6.06, 8.77], [-10.12, 5.12, 9.08], [-5.27, 3.16, 9.2], [-6.07, 7.16, 9.52], [-9.54, 1.46, 9.54], [-8.08, 4.6, 9.98], [-9.1, 5.5, 9.95], [-10.15, 0.37, 10.32], [-9.15, 6.66, 10.66], [-6.55, 2.99, 10.82], [-7.48, 4.08, 11.2], [-6.54, 1.84, 11.54], [-5.53, 0.92, 11.55], [-6.73, 5.17, 11.86], [-8.53, 3.64, 12.11], [-7.76, 6.84, 12.13], [-7.61, 1.47, 12.35], [-8.51, 2.45, 12.76], [-5.92, 4.88, 12.92], [-10.19, 5.86, 13.33], [-5.18, 0.49, 13.55], [-5.95, 3.69, 13.57], [-9.31, 2.15, 13.82], [-8.1, 6.41, 14.13], [-9.12, 5.49, 14.13], [-10.06, 3.25, 14.48], [-9.11, 4.33, 14.84], [-6.53, 0.67, 14.99], [-7.48, 6.91, 15.35], [-6.53, 1.83, 15.7], [-5.52, 2.75, 15.7], [-6.73, 5.82, 16.01], [-8.53, 0.03, 16.26], [-7.76, 4.15, 16.28], [-7.61, 2.2, 16.5], [-8.51, 1.21, 16.91], [-5.92, 6.12, 17.07], [-10.19, 5.13, 17.48], [-5.18, 3.17, 17.7], [-5.95, 7.3, 17.72], [-9.31, 1.51, 17.97], [-8.1, 4.58, 18.28], [-9.12, 5.5, 18.28], [-10.06, 0.42, 18.63], [-9.11, 6.66, 18.99], [-6.53, 2.99, 19.14], [-7.48, 4.08, 19.5], [-6.53, 1.83, 19.85], [-5.52, 0.92, 19.85], [-6.73, 5.17, 20.16], [-8.53, 3.64, 20.41], [-7.76, 6.84, 20.44], [-7.61, 1.47, 20.65], [-8.51, 2.45, 21.06], [-5.92, 4.88, 21.22], [-10.19, 5.86, 21.63], [-5.18, 0.49, 21.85], [-5.95, 3.69, 21.87], [-9.31, 2.17, 22.14], [-8.1, 6.39, 22.41], [-9.13, 5.48, 22.45], [-10.08, 3.25, 22.78], [-9.16, 4.34, 23.18], [-6.56, 0.65, 23.31], [-7.6, 6.97, 23.66], [-6.51, 1.79, 24.02], [-5.47, 2.66, 23.98], [-6.99, 5.88, 24.43], [-8.73, 0.26, 24.34], [-7.88, 4.15, 24.79], [-7.48, 2.15, 24.97], [-8.6, 1.33, 25.14], [-6.18, 5.83, 25.51], [-0.34, 5.12, 26.38], [-5.34, 2.7, 26.08], [-5.95, 6.87, 26.39], [-9.54, 1.72, 26.09], [-8.29, 4.58, 26.55], [-9.26, 5.48, 26.86], [-10.06, 0.56, 26.84], [-9.02, 6.87, 26.69], [-9.23, 5.52, 39.18], [-7.97, 4.41, 37.01], [-9.54, 3.98, 35.95], [-9.23, 5.55, 34.87], [-7.99, 4.48, 32.79], [-9.24, 5.51, 30.7], [-9.56, 3.96, 29.58], [-8.03, 4.41, 28.54], [-7.35, 0.19, 39.18], [-6.09, 6.41, 37.01], [-7.66, 5.98, 35.95], [-7.36, 0.22, 34.87], [-6.12, 6.47, 32.79], [-7.35, 0.19, 30.72], [-7.66, 5.95, 29.61], [-6.08, 6.48, 28.59], [-8.29, 2.85, 39.18], [-7.03, 1.75, 37.01], [-8.6, 1.32, 35.95], [-8.3, 2.88, 34.87], [-7.07, 1.81, 32.79], [-8.29, 2.89, 30.69], [-8.6, 1.31, 29.67], [-7.02, 1.75, 28.65], [-4.53, 6.85, 39.18], [-3.27, 5.74, 37.01], [-4.84, 5.31, 35.95], [-4.54, 6.88, 34.87], [-3.29, 5.82, 32.81], [-4.53, 6.89, 30.74], [-4.87, 5.34, 29.67], [-3.33, 5.8, 28.65], [-5.47, 2.18, 39.18], [-4.21, 1.08, 37.01], [-5.78, 0.65, 35.95], [-5.48, 2.22, 34.87], [-4.22, 1.16, 32.79], [-5.49, 2.23, 30.74], [-5.77, 0.67, 29.67], [-4.2, 1.1, 28.61], [-6.41, 4.85, 39.18], [-5.15, 3.75, 37.01], [-6.72, 3.32, 35.95], [-6.42, 4.88, 34.87], [-5.19, 3.82, 32.8], [-6.43, 4.88, 30.68], [-6.71, 3.34, 29.57], [-5.04, 3.73, 28.64], [-1.71, 6.18, 39.18], [-0.46, 5.08, 37.01], [-2.03, 4.65, 35.95], [-1.72, 6.21, 34.87], [-0.48, 5.13, 32.78], [-1.71, 6.22, 30.7], [-2.06, 4.66, 29.63], [-0.47, 5.07, 28.57], [-2.65, 1.52, 39.18], [-1.4, 0.42, 37.01], [-2.97, 7.31, 35.95], [-2.66, 1.55, 34.87], [-1.41, 0.48, 32.79], [-2.61, 1.55, 30.69], [-2.96, 0.01, 29.63], [-1.35, 0.4, 28.53], [-3.59, 4.18, 39.18], [-2.33, 3.08, 37.01], [-3.91, 2.65, 35.95], [-3.6, 4.22, 34.87], [-2.33, 3.14, 32.79], [-3.59, 4.23, 30.78], [-3.9, 2.66, 29.74], [-2.49, 3.17, 28.58], [-10.17, 0.85, 39.18], [-8.91, 7.08, 37.01], [-0.15, 6.65, 35.95], [-10.17, 0.89, 34.87], [-8.95, 7.13, 32.78], [-10.2, 0.89, 30.7], [-0.16, 6.63, 29.63], [-8.92, 7.07, 28.65], [-0.77, 3.52, 39.18], [-9.85, 2.41, 37.01], [-1.09, 1.98, 35.95], [-0.78, 3.55, 34.87], [-9.88, 2.49, 32.77], [-0.78, 3.53, 30.65], [-1.12, 2.01, 29.51], [-9.81, 2.33, 28.54]], "largest_force_eV_per_A": 0.07}, "notes_on_the_results": {"warnings": ["LiB₃O₅'s bare levels, and so the dipole, are those of its partly filled plane, and may be far from a real surface's. So may the line-up, where the crystals hardly bond.", "The joined cell has rearranged, moving an atom of O in LiB₃O₅ by 1.4 Å, and another search could end elsewhere."]}, "run_times": ["structure search with the learned potential PET-MAD and D3 (268 atoms): 1,833 s on 16 vCPUs (AMD EPYC).", "r²SCAN+rVV10 potentials and edges of a bulk crystal in our DFT code (36 atoms): 8 s on 16 vCPUs (AMD EPYC).", "HSE06 band edges of a bulk crystal in our DFT code (36 atoms): 11 s on 60 vCPUs (AMD EPYC).", "r²SCAN+rVV10 relaxation of a slab in our DFT code, 7 runs (88 to 268 atoms): 84 to 1,197 s each on 16 vCPUs (AMD EPYC, Intel Xeon).", "r²SCAN+rVV10 single point of a slab in our DFT code, 7 runs (88 to 268 atoms): 78 to 574 s each on 16 vCPUs (AMD EPYC, Intel Xeon)."]}